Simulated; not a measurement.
{"formula": "Sr2Sb2O5", "space_group": "Pnma", "property": "Bader charges", "method": {"name": "r²SCAN, with Bader's analysis of the density", "program": "our DFT code", "known_error": "In our tests on over 100 crystals, our DFT code's and VASP's mean charges of an element differed by 0.01 e in the median, and by about 0.3 e at most, in perchlorates, where our DFT code's match a calculation with all the electrons."}, "notes": ["A Bader charge is not an oxidation state: in a salt it's usually smaller, and in an alloy it also counts how the atoms share the space.", "Our own script averages the atoms' charges, and gives any maximum of the density on a bond between two like atoms of a non-metal or metalloid to those atoms.", "The values leave out spin–orbit coupling.", "The remaining notes are on the crystal's structure and ground state.", "The gap in r²SCAN is typically 20 to 30% too narrow, by our tests."], "values": {"mean_charges_e": {"Sr": 1.65, "Sb": 1.78, "O": -1.37}, "mean_basin_volumes_Å3": {"Sr": 17.6, "Sb": 22.3, "O": 17.0}}, "structure": {"cell": {"a": 14.174, "b": 6.091, "c": 7.637}, "sites": [["Sr", "4c", 0.0616, 0.25, 0.1245], ["Sr", "4c", 0.0702, 0.25, 0.6261], ["Sb", "4c", 0.3154, 0.25, 0.3777], ["Sb", "4c", 0.3207, 0.25, 0.8765], ["O", "4c", 0.2724, 0.25, 0.6286], ["O", "8d", 0.0864, 0.5181, 0.3693], ["O", "8d", 0.0915, 0.5183, 0.8806]], "relaxed_in": "r²SCAN", "starting_structure": "a guess, made by putting other elements into another crystal's structure, and relaxing or resizing it with learned potentials"}, "ground_state": {"method": "r²SCAN", "program": "our DFT code", "energy_above_hull_meV_per_atom": 0, "magnetic_order": "none"}, "run_times": {"this_property": ["Our DFT code, r²SCAN single point with Bader charges (36 atoms, 60 k-points): 22 s on 16 vCPUs (AMD EPYC)."]}}